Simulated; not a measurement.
{"formula": "Sc3Ni3In", "space_group": "Cmcm", "property": "plasma frequency and Fermi velocity", "method": {"name": "r²SCAN", "program": "The DFT code and BoltzTraP2 26.3.1", "known_error": "In our tests on 28 metals, its plasma frequencies missed the measured ones by 13% in the median and were mostly too high, most of all in the magnets Fe and FeSn, at 1.7 and 2.6 times the measured."}, "notes": ["BoltzTraP2 interpolated the bands from 1160 irreducible k-points. The sums over the Fermi surface are at 300 K, without spin–orbit coupling. The plasma frequency is Drude's, unscreened. All electrons are taken to have one mean free path λ, which isn't calculated. Correlations that make electrons heavier are left out."], "structure": {"cell": {"a": 4.233, "b": 9.114, "c": 12.342}, "sites": [["Sc", "4c", 0, 0.0274, 0.25], ["Sc", "8f", 0, 0.3072, 0.1084], ["Ni", "4c", 0, 0.7476, 0.25], ["Ni", "8f", 0, 0.398, 0.5976], ["In", "4a", 0, 0, 0]], "relaxed_in": "r²SCAN", "starting_structure": "a guess, made by putting other elements into a known structure and scaling its cell"}, "values": {"plasma_frequency_eV": 3.16, "rms_fermi_velocity_1e5_m_per_s": 3.25, "resistivity_times_mean_free_path_1e-16_ohm_m2": 17.4, "lowest_plasma_frequency_eV": 2.09, "highest_plasma_frequency_eV": 4.32, "resistivity_times_mean_free_path_along_best_axis_1e-16_ohm_m2": 9.65, "resistivity_times_mean_free_path_along_worst_axis_1e-16_ohm_m2": 35.7}, "ground_state": {"method": "r²SCAN", "program": "dft", "energy_above_hull_meV_per_atom": 70, "magnetic_order": "none"}, "notes_on_the_results": {"notes": ["The plasma frequency is 4.32 eV along a, 2.63 along c and 2.09 along b, with a root mean square of 3.16. On their own k-mesh, these sums have 0.61 states per eV and atom at the Fermi level.", "The resistivity times λ is 9.65 × 10⁻¹⁶ Ω m² along a, 24.8 along c and 35.7 along b, with a harmonic mean of 17.4."]}, "run_times": {"this_property": ["r²SCAN single point with band energies, 8 runs (14 atoms, 240 k-points): from 18 s (bands at 68 k-points) to 68 s (bands at 320 k-points) on 16 vCPUs, summing to 4.8 min.", "BoltzTraP2, band interpolation and Boltzmann transport, 4 runs (14 atoms, 9 bands): from 3 s (68 irreducible k-points) to 9 s (1,160 irreducible k-points) on 4 vCPUs (AMD EPYC), summing to 21 s.", "Together these used 79 vCPU-minutes."]}}